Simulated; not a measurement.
{"material": "P-6m2 TaN(10-10) on P-1 Fe₃Al₂Si₃(001)", "family": "metals on semiconductors and insulators", "design": {"substrate": "Fe3Al2Si3", "film": "TaN P-6m2", "fit": 1}, "method": "One abrupt interface between two stoichiometric slabs in vacuum, at 0 K, with the film strained to the substrate. Indices are on the axes of each space group's standard setting. Each crystal was relaxed beforehand in r²SCAN+rVV10 in VASP. The learned potential PET-MAD ranked its faces and endings, and with D3 chose the arrangement, and but for magnetic metals and some other magnets set the film's thinning and inner displacements and each slab's far face, which DFT holds as they are. r²SCAN+rVV10 in our DFT code (PAW, 480 eV, dipole correction) relaxed up to 6 Å on each side of the interface, and the same atoms of each slab alone, for up to three pairs of endings. The values are those of the pair with the highest work of separation less the cost of its two cuts, which is the potential's less what the bare slabs gain in DFT. Band edges are those of the unstrained bulk crystals in HSE06, plus any spin–orbit shift from r²SCAN in VASP, lined up by the atoms' potentials in each slab's middle, and followed to the interface along any field there.", "check_against_measurements": {"summary": "The barriers were compared with published measurements on 249 pairs, whatever face was measured and with a pair's two barriers related by its measured gap, and were 0.45 eV off for electrons and 0.53 for holes (root mean square), with the largest misses on wide gaps. Their differences between two substrates under one metal beat predicting none, though for electrons only narrowly without the gaps of over 5 eV, but those between two metals on one substrate didn't: they were 0.44 eV off against 0.38, though 70% of those measured at 0.2 eV or more had the right sign. The works were compared with those of 62 pairs, mostly from liquid drops on ceramics or glass and then raised by 28% (the median by which the solid metals' calculated surface energies exceed their liquids' measured surface tensions), and were 0.76 J/m² too high on average, most of all on nitrides, SiC and diamond, and their differences were worse than predicting none (1.04 against 0.54 J/m²). The dipole is unchecked. Where two metals' barriers were calculated to differ by 0.65 eV or more, the measured difference was typically a third of that, so a ranking of metals is the calculation's, and may not hold in real contacts. The 25 electron barriers that were calculated at 0.6 eV or less, with 1.5 eV or more for holes, were 0.5 eV too low on average. About a fifth of the library was added after this comparison: most of its magnets, ordered alloys and semimetals, every crystal of over 24 atoms, and those with Pr, Nd or a noble gas. Eleven electron barriers with those metals, seven of them Cr's, were then 0.77 eV off, or 0.43 without Cr on BN, which was 2.2 eV too low. Three more were stopped unfinished.", "properties": {"electron barrier": {"bar": "missed, with an error in a change of substrate of 0.63 eV, against a bar of 0.40 and 1.31 for predicting no change", "least_change_taken_as_resolved": "0.65 eV"}, "hole barrier": {"bar": "missed, with an error in a change of substrate of 0.80 eV, against a bar of 0.40 and 1.71 for predicting no change", "least_change_taken_as_resolved": "0.8 eV"}}, "failed": {"a barrier's change between two metals on one substrate": "an error of 0.44 eV, against a bar of 0.40 and 0.38 for predicting no change", "work of separation": "an error in a change of 1.04 J/m², against a bar of 0.45 and 0.54 for predicting no change"}}, "known_limit": "Against measurements of liquid metals on crystals with a gap, this method's works of separation did worse than predicting no change. They are those of ideal, clean faces, and can be many times the measured ones, above all on diamond, SiC and nitrides.", "warnings": ["Nothing tests how far the two crystals would react in time, or whether this interface could be grown. Other faces, endings or oxygen contents can give very different values."], "caution": "Some of these results are doubtful; see the notes after them.", "substrate": {"formula": "Fe3Al2Si3", "space_group": "P-1", "lattice_lengths_A": [4.556, 6.258, 7.379], "face": "(001)", "cells_in_the_ending": 1, "outer_planes_before_relaxing": "Al, Fe at 0.7 Å, Si at 1.1 Å, FeAl at 2.1 Å", "on_the_relaxed_bare_face": "each element's outermost atom lies at a depth of 0.0 Å for Al, 0.5 Å for Fe and 0.9 Å for Si", "hse06_gap_eV": 1.0, "r2scan_rvv10_gap_without_spin_orbit_coupling_eV": 0.41, "spin_orbit_coupling_included": false, "bare_ionisation_energy_eV": 4.72, "bare_electron_affinity_eV": 3.71}, "film": {"formula": "TaN", "space_group": "P-6m2", "lattice_lengths_A": [2.931, 2.931, 2.881], "face": "(10-10)", "cells_in_the_ending": 1, "outer_planes_before_relaxing": "N, Ta at 0.8 Å, N at 2.5 Å", "on_the_relaxed_bare_face": "each element's outermost atom lies at a depth of 0.0 Å for N and 0.6 Å for Ta", "note": "The lattice lengths are the unstrained crystal's, and the bare levels the strained film's.", "bare_work_function_eV": 5.49}, "fit": "7 cells of TaN(10-10) on 2 of Fe₃Al₂Si₃(001), with [1-21-6] along [010], in 56.0 Å² and 198 atoms; the film is strained by −0.8% and −4.4% in the plane and +1.1% along its normal", "values": {"electron_barrier_eV": 0.87, "hole_barrier_eV": 0.13, "work_of_separation_J_per_m2": 2.3, "shortest_distance_across_A": 1.88, "interface_dipole_eV": 0.91}, "standard_errors": {"electron_barrier_eV": 0.2, "hole_barrier_eV": 0.2, "interface_dipole_eV": 0.2}, "definitions": {"electron_barrier_eV": "The substrate's conduction edge less the Fermi level.", "hole_barrier_eV": "The Fermi level less the substrate's valence edge.", "work_of_separation_J_per_m2": "The energy to part the interface into two relaxed slabs, with the film still strained.", "shortest_distance_across_A": "The shortest distance between an atom of the substrate and one of the film.", "interface_dipole_eV": "How far joining raises the film's levels against the substrate's, from where a common vacuum level puts them.", "standard_errors": "Rough allowances for tied endings, a field in a slab, charge in r²SCAN's bands or a semimetal's gap on the k-mesh. They aren't statistical, and leave out the method's own error."}, "search": ["the learned potential PET-MAD, with D3's dispersion, relaxed 32 placings, and has a work of separation of 2.47 J/m² for this one", "Fe₃Al₂Si₃ ends, before relaxing and in one cell of its face, in Al, Fe at 0.7 Å, Si at 1.1 Å, FeAl at 2.1 Å", "TaN ends, before relaxing and in one cell of its face, in N, Ta at 0.8 Å, N at 2.5 Å"], "other_endings": [], "bonding": "shortest distance across 1.88 Å (N–Si, the film's atom first); contacts within 1.17 times their covalent radii and 0.7 Å of both atoms' shortest: N–Si 3.6 per nm² at 1.88–1.99 Å, N–Fe 5.4 per nm² at 1.89–2.21 Å, N–Al 3.6 per nm² at 1.90–1.93 Å, Ta–Fe 1.8 per nm² at 2.63 Å", "structure": {"cell_A": [[-1.156, 6.15, 0.0], [-9.111, 0.0, 0.0], [0.0, 0.0, 53.76]], "symbols": "Al Fe Si Fe Al Si Fe Si Si Fe Si Al Fe Si Fe Al Al Fe Si Fe Al Si Fe Si Si Fe Si Al Fe Si Fe Al Al Fe Si Fe Al Si Fe Si Si Fe Si Al Fe Si Fe Al Al Fe Si Fe Al Si Fe Si Si Fe Si Al Fe Si Fe Al Al Fe Si Fe Al Si Fe Si Si Fe Si Al Fe Si Fe Al Al Fe Si Fe Al Si Fe Si Si Fe Si Al Fe Si Fe Al Al Fe Si Fe Al Si Fe Si Si Fe Si Al Fe Si Fe Al Al Fe Si Fe Al Si Fe Si Si Fe Si Al Fe Si Fe Al Ta N Ta N Ta N Ta N Ta N Ta N Ta N Ta N Ta N Ta N Ta N Ta N Ta N Ta N Ta N Ta N Ta N Ta N Ta N Ta N Ta N Ta N Ta N Ta N Ta N Ta N Ta N Ta N Ta N Ta N Ta N Ta N Ta N Ta N Ta N", "substrate_atoms": 128, "positions_from_the_learned_potential_A": [[-3.95, 2.81, 7.19], [-1.68, 2.78, 7.67], [-5.21, 4.8, 8.01], [-2.84, 4.82, 8.75], [-0.76, 1.0, 8.88], [-2.93, 2.63, 9.54], [-5.23, 3.54, 10.03], [-4.08, 5.76, 10.28], [-1.8, 5.31, 10.78], [-4.01, 1.34, 11.14], [-1.7, 2.23, 11.62], [-4.05, 3.81, 12.1], [-1.85, 0.07, 12.37], [-4.06, 0.28, 13.18], [-2.85, 2.21, 13.57], [-1.98, 4.41, 13.62], [-0.57, 2.45, 14.29], [-4.26, 4.66, 14.34], [-1.89, 0.44, 14.72], [-4.11, 0.64, 15.53], [-3.04, 3.07, 15.8], [-5.39, 4.64, 16.32], [-3.09, 5.51, 16.77], [-0.78, 1.52, 17.13], [-3.05, 1.13, 17.57], [-1.89, 3.28, 17.93], [-4.15, 4.16, 18.39], [-1.94, 5.73, 18.9], [-4.27, 2.01, 19.17], [-1.94, 2.21, 19.98], [-5.28, 4.14, 20.36], [-3.26, 0.19, 20.41], [-3.0, 4.38, 21.09], [-0.98, 0.44, 21.14], [-4.32, 2.37, 21.52], [-1.99, 2.57, 22.33], [-5.47, 5.0, 22.6], [-2.1, 0.42, 23.11], [-4.37, 1.29, 23.56], [-3.21, 3.45, 23.93], [-0.93, 3.06, 24.37], [-4.32, 5.21, 24.73], [-2.03, 6.09, 25.18], [-3.21, 1.51, 25.7], [-2.15, 3.94, 25.97], [-4.37, 4.14, 26.78], [-3.16, 6.07, 27.16], [-1.13, 2.12, 27.21], [-4.28, 0.16, 27.88], [-3.4, 2.37, 27.93], [-2.2, 4.3, 28.32], [-4.42, 4.48, 29.12], [-2.2, 0.79, 29.39], [-4.52, 2.32, 29.94], [-2.24, 3.22, 30.31], [-1.04, 5.5, 30.69], [-3.31, 4.96, 31.09], [-1.03, 1.07, 31.5], [-3.17, 1.92, 32.04], [-0.95, 3.61, 32.42], [-4.43, 5.85, 32.69], [-1.22, 0.08, 33.58], [-4.48, 1.73, 33.86], [-3.51, 3.92, 33.78], [-8.51, 2.81, 7.19], [-6.24, 2.78, 7.67], [-9.76, 4.8, 8.01], [-7.4, 4.82, 8.75], [-5.32, 1.0, 8.88], [-7.49, 2.63, 9.54], [-0.67, 3.54, 10.03], [-8.63, 5.76, 10.28], [-6.36, 5.31, 10.78], [-8.57, 1.34, 11.14], [-6.26, 2.23, 11.62], [-8.61, 3.81, 12.1], [-6.4, 0.07, 12.37], [-8.62, 0.28, 13.18], [-7.41, 2.21, 13.57], [-6.54, 4.41, 13.62], [-5.13, 2.45, 14.29], [-8.81, 4.66, 14.34], [-6.45, 0.44, 14.72], [-8.67, 0.64, 15.53], [-7.6, 3.07, 15.8], [-9.94, 4.64, 16.32], [-7.65, 5.51, 16.77], [-5.33, 1.52, 17.13], [-7.61, 1.13, 17.57], [-6.45, 3.28, 17.93], [-8.71, 4.16, 18.39], [-6.5, 5.73, 18.9], [-8.83, 2.01, 19.17], [-6.49, 2.21, 19.98], [-9.84, 4.14, 20.36], [-7.81, 0.19, 20.41], [-7.56, 4.38, 21.09], [-5.53, 0.44, 21.14], [-8.88, 2.37, 21.52], [-6.54, 2.57, 22.33], [-10.03, 5.0, 22.6], [-6.66, 0.42, 23.11], [-8.92, 1.29, 23.56], [-7.76, 3.45, 23.93], [-5.48, 3.06, 24.37], [-8.88, 5.21, 24.73], [-6.58, 6.09, 25.18], [-7.77, 1.51, 25.7], [-6.7, 3.94, 25.97], [-8.92, 4.14, 26.78], [-7.71, 6.07, 27.16], [-5.69, 2.12, 27.21], [-8.83, 0.16, 27.88], [-7.96, 2.37, 27.93], [-6.75, 4.3, 28.32], [-8.96, 4.52, 29.15], [-6.74, 0.77, 29.42], [-9.13, 2.36, 29.85], [-6.84, 3.24, 30.37], [-5.62, 5.41, 30.7], [-7.89, 5.02, 31.3], [-5.57, 1.01, 31.55], [-7.98, 1.94, 31.94], [-5.69, 3.44, 32.48], [-9.33, 5.95, 32.8], [-6.26, 5.58, 33.84], [-9.27, 2.03, 33.9], [-6.82, 1.46, 34.03], [-2.08, 2.38, 46.57], [-1.1, 0.62, 45.7], [-0.69, 1.94, 44.0], [-8.82, 0.18, 43.14], [-2.07, 2.38, 41.44], [-1.09, 0.62, 40.58], [-0.69, 1.94, 38.87], [-8.82, 0.16, 38.02], [-8.41, 1.49, 36.36], [-1.06, 0.63, 35.4], [-4.84, 3.26, 46.57], [-3.86, 1.5, 45.7], [-3.46, 2.82, 44.0], [-2.48, 1.06, 43.14], [-4.84, 3.26, 41.44], [-3.86, 1.5, 40.58], [-3.45, 2.82, 38.87], [-2.47, 1.06, 37.99], [-2.05, 2.38, 36.27], [-3.85, 1.52, 35.61], [-7.61, 4.14, 46.57], [-6.63, 2.38, 45.7], [-6.23, 3.7, 44.0], [-5.25, 1.94, 43.14], [-7.61, 4.14, 41.44], [-6.63, 2.38, 40.58], [-6.22, 3.7, 38.88], [-5.24, 1.95, 38.06], [-4.84, 3.24, 36.31], [-6.66, 2.38, 35.67], [-1.27, 5.02, 46.57], [-9.4, 3.26, 45.7], [-9.0, 4.58, 44.0], [-8.02, 2.82, 43.14], [-1.27, 5.01, 41.44], [-9.4, 3.26, 40.58], [-9.0, 4.57, 38.87], [-8.02, 2.82, 38.05], [-7.63, 4.14, 36.3], [-9.36, 3.21, 35.52], [-4.04, 5.9, 46.57], [-3.06, 4.13, 45.7], [-2.65, 5.45, 44.0], [-1.67, 3.7, 43.14], [-4.04, 5.89, 41.44], [-3.05, 4.14, 40.58], [-2.65, 5.45, 38.86], [-1.66, 3.7, 37.99], [-1.22, 5.01, 36.24], [-3.03, 4.13, 35.58], [-5.65, 0.62, 46.57], [-5.83, 5.01, 45.7], [-4.27, 0.18, 44.0], [-4.44, 4.57, 43.14], [-5.65, 0.62, 41.44], [-5.82, 5.01, 40.58], [-4.25, 0.18, 38.88], [-4.43, 4.59, 38.01], [-4.04, 5.9, 36.24], [-5.87, 5.01, 35.56], [-8.42, 1.5, 46.57], [-8.59, 5.89, 45.7], [-7.03, 1.06, 44.0], [-7.21, 5.45, 43.14], [-8.42, 1.5, 41.44], [-8.59, 5.89, 40.58], [-7.03, 1.06, 38.9], [-7.21, 5.45, 38.04], [-5.63, 0.63, 36.36], [-8.56, 5.92, 35.51]], "relaxed_positions_A": [[-3.95, 2.81, 7.19], [-1.68, 2.78, 7.67], [-5.21, 4.8, 8.01], [-2.84, 4.82, 8.75], [-0.76, 1.0, 8.88], [-2.93, 2.63, 9.54], [-5.23, 3.54, 10.03], [-4.08, 5.76, 10.28], [-1.8, 5.31, 10.78], [-4.01, 1.34, 11.14], [-1.7, 2.23, 11.62], [-4.05, 3.81, 12.1], [-1.85, 0.07, 12.37], [-4.06, 0.28, 13.18], [-2.85, 2.21, 13.57], [-1.98, 4.41, 13.62], [-0.57, 2.45, 14.29], [-4.26, 4.66, 14.34], [-1.89, 0.44, 14.72], [-4.11, 0.64, 15.53], [-3.04, 3.07, 15.8], [-5.39, 4.64, 16.32], [-3.09, 5.51, 16.77], [-0.78, 1.52, 17.13], [-3.05, 1.13, 17.57], [-1.89, 3.28, 17.93], [-4.15, 4.16, 18.39], [-1.94, 5.73, 18.9], [-4.27, 2.01, 19.17], [-1.94, 2.21, 19.98], [-5.28, 4.14, 20.36], [-3.26, 0.19, 20.41], [-3.0, 4.38, 21.09], [-0.98, 0.44, 21.14], [-4.32, 2.37, 21.52], [-1.99, 2.57, 22.33], [-5.47, 5.0, 22.6], [-2.1, 0.42, 23.11], [-4.37, 1.29, 23.56], [-3.21, 3.45, 23.93], [-0.93, 3.06, 24.37], [-4.32, 5.21, 24.73], [-2.03, 6.09, 25.18], [-3.21, 1.51, 25.7], [-2.15, 3.94, 25.97], [-4.37, 4.14, 26.78], [-3.16, 6.07, 27.16], [-1.13, 2.12, 27.21], [-4.28, 0.16, 27.88], [-3.4, 2.37, 27.93], [-2.2, 4.3, 28.32], [-4.42, 4.48, 29.11], [-2.21, 0.78, 29.38], [-4.53, 2.34, 29.95], [-2.23, 3.21, 30.33], [-1.06, 5.44, 30.7], [-3.33, 4.97, 31.09], [-1.03, 1.04, 31.48], [-3.22, 1.87, 32.01], [-0.95, 3.55, 32.46], [-4.44, 5.83, 32.7], [-1.23, 0.07, 33.56], [-4.45, 1.71, 33.89], [-3.46, 3.9, 33.79], [-8.51, 2.81, 7.19], [-6.24, 2.78, 7.67], [-9.76, 4.8, 8.01], [-7.4, 4.82, 8.75], [-5.32, 1.0, 8.88], [-7.49, 2.63, 9.54], [-0.67, 3.54, 10.03], [-8.63, 5.76, 10.28], [-6.36, 5.31, 10.78], [-8.57, 1.34, 11.14], [-6.26, 2.23, 11.62], [-8.61, 3.81, 12.1], [-6.4, 0.07, 12.37], [-8.62, 0.28, 13.18], [-7.41, 2.21, 13.57], [-6.54, 4.41, 13.62], [-5.13, 2.45, 14.29], [-8.81, 4.66, 14.34], [-6.45, 0.44, 14.72], [-8.67, 0.64, 15.53], [-7.6, 3.07, 15.8], [-9.94, 4.64, 16.32], [-7.65, 5.51, 16.77], [-5.33, 1.52, 17.13], [-7.61, 1.13, 17.57], [-6.45, 3.28, 17.93], [-8.71, 4.16, 18.39], [-6.5, 5.73, 18.9], [-8.83, 2.01, 19.17], [-6.49, 2.21, 19.98], [-9.84, 4.14, 20.36], [-7.81, 0.19, 20.41], [-7.56, 4.38, 21.09], [-5.53, 0.44, 21.14], [-8.88, 2.37, 21.52], [-6.54, 2.57, 22.33], [-10.03, 5.0, 22.6], [-6.66, 0.42, 23.11], [-8.92, 1.29, 23.56], [-7.76, 3.45, 23.93], [-5.48, 3.06, 24.37], [-8.88, 5.21, 24.73], [-6.58, 6.09, 25.18], [-7.77, 1.51, 25.7], [-6.7, 3.94, 25.97], [-8.92, 4.14, 26.78], [-7.71, 6.07, 27.16], [-5.69, 2.12, 27.21], [-8.83, 0.16, 27.88], [-7.96, 2.37, 27.93], [-6.75, 4.3, 28.32], [-8.96, 4.52, 29.14], [-6.74, 0.76, 29.43], [-9.11, 2.36, 29.87], [-6.83, 3.23, 30.37], [-5.64, 5.36, 30.73], [-7.9, 5.0, 31.3], [-5.57, 0.98, 31.55], [-7.98, 1.91, 31.96], [-5.69, 3.4, 32.54], [-9.32, 5.91, 32.79], [-6.27, 5.54, 33.87], [-9.26, 1.97, 33.96], [-6.82, 1.42, 34.06], [-2.08, 2.37, 46.64], [-1.1, 0.61, 45.76], [-0.69, 1.93, 44.07], [-8.82, 0.18, 43.21], [-2.07, 2.37, 41.51], [-1.09, 0.61, 40.64], [-0.7, 1.93, 38.93], [-8.83, 0.16, 38.06], [-8.41, 1.49, 36.41], [-1.06, 0.63, 35.46], [-4.84, 3.25, 46.64], [-3.86, 1.49, 45.76], [-3.46, 2.81, 44.07], [-2.48, 1.05, 43.21], [-4.84, 3.25, 41.51], [-3.86, 1.49, 40.64], [-3.45, 2.81, 38.93], [-2.47, 1.05, 38.03], [-2.06, 2.37, 36.32], [-3.87, 1.51, 35.68], [-7.61, 4.13, 46.64], [-6.63, 2.37, 45.76], [-6.23, 3.69, 44.07], [-5.25, 1.93, 43.21], [-7.61, 4.13, 41.51], [-6.63, 2.37, 40.64], [-6.22, 3.69, 38.94], [-5.24, 1.94, 38.1], [-4.84, 3.24, 36.36], [-6.64, 2.36, 35.74], [-1.27, 5.01, 46.64], [-9.4, 3.25, 45.76], [-9.0, 4.57, 44.07], [-8.02, 2.81, 43.21], [-1.27, 5.01, 41.51], [-9.4, 3.25, 40.64], [-9.0, 4.57, 38.93], [-8.02, 2.82, 38.09], [-7.63, 4.13, 36.35], [-9.37, 3.21, 35.59], [-4.04, 5.89, 46.64], [-3.06, 4.13, 45.76], [-2.65, 5.45, 44.07], [-1.67, 3.69, 43.21], [-4.04, 5.89, 41.51], [-3.05, 4.13, 40.64], [-2.65, 5.45, 38.91], [-1.67, 3.69, 38.04], [-1.23, 5.0, 36.3], [-3.04, 4.13, 35.63], [-5.65, 0.62, 46.64], [-5.83, 5.01, 45.76], [-4.27, 0.18, 44.07], [-4.44, 4.57, 43.21], [-5.65, 0.61, 41.51], [-5.82, 5.01, 40.64], [-4.25, 0.17, 38.93], [-4.43, 4.58, 38.05], [-4.04, 5.89, 36.3], [-5.86, 5.01, 35.62], [-8.42, 1.5, 46.64], [-8.59, 5.89, 45.76], [-7.03, 1.05, 44.07], [-7.21, 5.45, 43.21], [-8.42, 1.49, 41.51], [-8.59, 5.89, 40.64], [-7.03, 1.05, 38.95], [-7.21, 5.44, 38.09], [-5.63, 0.62, 36.42], [-8.57, 5.92, 35.63]], "largest_force_eV_per_A": 0.045}, "notes_on_the_results": {"warnings": ["Alone, the slab of Fe₃Al₂Si₃ has states deep in its gap, as a face that isn't fully reconstructed does. Its bare levels, the dipole and the work may therefore be far from a real surface's, and so may the line-up where the crystals hardly bond.", "The Fermi level has reached r²SCAN's own valence band, whose carriers hold it back, so the barriers are less sure. The edges are read just behind the relaxed atoms.", "The joined cell has rearranged, moving an atom of Al in Fe₃Al₂Si₃ by 2.4 Å, and another search could end elsewhere."]}, "run_times": ["structure search with the learned potential PET-MAD and D3 (198 atoms): 290 s on 16 vCPUs (Intel Xeon).", "r²SCAN+rVV10 potentials and edges of a bulk crystal in our DFT code (16 atoms): 7 s on 16 vCPUs (AMD EPYC).", "HSE06 band edges of a bulk crystal in our DFT code (16 atoms): 9 s on 16 vCPUs (AMD EPYC).", "r²SCAN+rVV10 relaxation of a slab in our DFT code, 3 runs (70 to 198 atoms): 57 to 664 s each on 16 vCPUs (Intel Xeon).", "r²SCAN+rVV10 single point of a slab in our DFT code (198 atoms): 399 s on 60 vCPUs (Intel Xeon).", "r²SCAN+rVV10 single point of a slab in our DFT code, 2 runs (70 to 128 atoms): 54 to 157 s each on 16 vCPUs (AMD EPYC)."]}